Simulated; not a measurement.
{"step": "CH3CNCH3* → CH3NCCH2* + H*", "face": "Al₃Sc(111)", "method": "r²SCAN+rVV10 single points in two plane-wave PAW programs, our DFT code and VASP 6.6.1 (at 600 eV, mostly on its GW or hard potentials, with real-space projectors and from a rough start in RPBE), on a saddle and the minima on its two sides, as rev-vdW-DF2 made them from a learned potential's path. They share the slab of 64 atoms, the k-mesh and the smearing. Both values are without spin, so that they can be compared. rev-vdW-DF2 found no moment at the saddle, though r²SCAN may have a lower, magnetic state. The minima needn't be the lowest states of the reactants and products, and a star marks what is adsorbed. This tests the programs, and says nothing of the functional's own error.", "bonded": {"before": "C to 1 Al and 1 Sc; N to 1 Al and 1 Sc", "top": "C to 1 Sc; H to 1 Sc; C to 1 Al and 1 Sc; N to 1 Al and 1 Sc", "after": "C to 1 Sc; H to 2 Al and 1 Sc; C to 1 Al and 1 Sc; N to 1 Al and 1 Sc"}, "top_above_the_minimum_before_it_eV": {"our DFT code": 0.885, "VASP": 0.883, "difference": "0.002 eV, 0.2% of their mean size"}, "top_above_the_minimum_after_it_eV": {"our DFT code": 0.772, "VASP": 0.772, "difference": "0.000 eV, 0.0% of their mean size"}, "run_times": ["r²SCAN+rVV10 single point on a slab in our DFT code, with a search for lower electronic states, 3 runs (74 atoms): 91 to 123 s each on 16 vCPUs (AMD EPYC)."]}